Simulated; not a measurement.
{"material": "Aem2 Ta₃S₂(010) on Cmc2₁ Si₂N₂O(100)", "family": "metals on semiconductors and insulators", "design": {"substrate": "Si2N2O", "film": "Ta3S2", "fit": 1}, "method": "One abrupt interface between two stoichiometric slabs in vacuum, at 0 K, with the film strained to the substrate. Indices are on the axes of each space group's standard setting. Each crystal was relaxed beforehand in r²SCAN+rVV10 in VASP. The learned potential PET-MAD ranked its faces and endings, and with D3 chose the arrangement, and but for magnetic metals and some other magnets set the film's thinning and inner displacements and each slab's far face, which DFT holds as they are. r²SCAN+rVV10 in our DFT code (PAW, 480 eV, dipole correction) relaxed up to 6 Å on each side of the interface, and the same atoms of each slab alone, for up to three pairs of endings. The values are those of the pair with the highest work of separation less the cost of its two cuts, which is the potential's less what the bare slabs gain in DFT. That pair's bare substrate is then looked up in a table, made once beforehand, of the slabs that this library's calculations relaxed for the same cut of that face. The lowest in the same cell and on the same k-mesh is taken, unless one on another mesh, or in a smaller cell that tiles this one, is clearly lower. Any with more paired anions is passed over. The table's slab is run as it stands, in this cell and on this k-mesh, and here it's 0.39 J/m² lower than the search's own. So the work of separation, the substrate's bare levels and the dipole are that slab's. The bare film is the search's own, and may not be its lowest. The field that carries the joined cell's band edges to the interface is still fitted with the search's own slab. Band edges are those of the unstrained bulk crystals in HSE06, plus any spin–orbit shift, lined up by the atoms' potentials in each slab's middle, and followed to the interface along any field there.", "check_against_measurements": {"summary": "The barriers were compared with published measurements on 249 pairs, whatever face was measured and with a pair's two barriers related by its measured gap, and were 0.45 eV off for electrons and 0.53 for holes (root mean square), with the largest misses on wide gaps. Their differences between two substrates under one metal beat predicting none, though for electrons only narrowly without the gaps of over 5 eV, but those between two metals on one substrate didn't: they were 0.44 eV off against 0.38, though 70% of those measured at 0.2 eV or more had the right sign. The works were compared with those of 62 pairs, mostly from liquid drops on ceramics or glass and then raised by 28% (the median by which the solid metals' calculated surface energies exceed their liquids' measured surface tensions), and were 0.76 J/m² too high on average, most of all on nitrides, SiC and diamond, and their differences were worse than predicting none (1.04 against 0.54 J/m²). The dipole is unchecked. Where two metals' barriers were calculated to differ by 0.65 eV or more, the measured difference was typically a third of that, so a ranking of metals is the calculation's, and may not hold in real contacts. The 25 electron barriers that were calculated at 0.6 eV or less, with 1.5 eV or more for holes, were 0.5 eV too low on average. About a fifth of the library was added after this comparison: most of its magnets, ordered alloys and semimetals, every crystal of over 24 atoms, and those with Pr, Nd or a noble gas. Eleven electron barriers with those metals, seven of them Cr's, were then 0.77 eV off, or 0.43 without Cr on BN, which was 2.2 eV too low. Three more were stopped unfinished.", "properties": {"electron barrier": {"bar": "missed, with an error in a change of substrate of 0.63 eV, against a bar of 0.40 and 1.31 for predicting no change", "least_change_taken_as_resolved": "0.65 eV"}, "hole barrier": {"bar": "missed, with an error in a change of substrate of 0.80 eV, against a bar of 0.40 and 1.71 for predicting no change", "least_change_taken_as_resolved": "0.8 eV"}}, "failed": {"a barrier's change between two metals on one substrate": "an error of 0.44 eV, against a bar of 0.40 and 0.38 for predicting no change", "work of separation": "an error in a change of 1.04 J/m², against a bar of 0.45 and 0.54 for predicting no change"}}, "known_limit": "Against measurements of liquid metals on crystals with a gap, this method's works of separation did worse than predicting no change. They are those of ideal, clean faces, and can be many times the measured ones, above all on diamond, SiC and nitrides.", "warnings": ["Nothing tests how far the two crystals would react in time, or whether this interface could be grown. Other faces, endings or oxygen contents can give very different values."], "caution": "Some of these results are doubtful; see the notes after them.", "substrate": {"formula": "Si2N2O", "space_group": "Cmc2_1", "lattice_lengths_A": [8.874, 5.489, 4.849], "face": "(100)", "cells_in_the_ending": 1, "outer_planes_before_relaxing": "O, Si₂ at 1.6 Å, N₂ at 1.9 Å, N₂ at 2.5 Å (the cut goes through a plane of O₂, and leaves it partly filled, with O)", "on_the_relaxed_bare_face": "each element's outermost atom lies at a depth of 0.0 Å for O, 1.2 Å for Si and 1.4 Å for N", "hse06_gap_eV": 6.65, "r2scan_rvv10_gap_without_spin_orbit_coupling_eV": 5.54, "spin_orbit_coupling_included": false, "bare_ionisation_energy_eV": 8.06, "bare_electron_affinity_eV": 1.41}, "film": {"formula": "Ta3S2", "space_group": "Aem2", "lattice_lengths_A": [7.476, 17.226, 5.619], "face": "(010)", "cells_in_the_ending": 1, "outer_planes_before_relaxing": "S₂, Ta₂S₂ at 1.2 Å, Ta₂ at 2.2 Å", "on_the_relaxed_bare_face": "each element's outermost atom lies at a depth of 0.0 Å for S and 1.3 Å for Ta", "note": "The lattice lengths are the unstrained crystal's, and the bare levels the strained film's.", "bare_work_function_eV": 4.95}, "fit": "2 cells of Ta₃S₂(010) on 3 of Si₂N₂O(100), with [001] along [010], in 79.9 Å² and 230 atoms; the film is strained by −2.3% and −2.7% in the plane and +2.6% along its normal", "values": {"electron_barrier_eV": 3.67, "hole_barrier_eV": 2.98, "work_of_separation_J_per_m2": 0.7, "shortest_distance_across_A": 2.01, "interface_dipole_eV": -0.13}, "standard_errors": {}, "definitions": {"electron_barrier_eV": "The substrate's conduction edge less the Fermi level.", "hole_barrier_eV": "The Fermi level less the substrate's valence edge.", "work_of_separation_J_per_m2": "The energy to part the interface into two relaxed slabs, with the film still strained.", "shortest_distance_across_A": "The shortest distance between an atom of the substrate and one of the film.", "interface_dipole_eV": "How far joining raises the film's levels against the substrate's, from where a common vacuum level puts them."}, "search": ["the learned potential PET-MAD, with D3's dispersion, relaxed 32 placings, and has a work of separation of 1.24 J/m² for this one, against its own bare slabs", "Si₂N₂O ends, before relaxing and in one cell of its face, in O, Si₂ at 1.6 Å, N₂ at 1.9 Å, N₂ at 2.5 Å (the cut goes through a plane of O₂, and leaves it partly filled, with O)", "Ta₃S₂ ends, before relaxing and in one cell of its face, in S₂, Ta₂S₂ at 1.2 Å, Ta₂ at 2.2 Å"], "other_endings": [], "bonding": "shortest distance across 2.01 Å (Ta–O, the film's atom first); contacts within 1.17 times their covalent radii and 0.7 Å of both atoms' shortest: Ta–O 3.8 per nm² at 2.01–2.38 Å, S–Si 3.8 per nm² at 2.20–2.29 Å", "structure": {"cell_A": [[0.0, 5.489, 0.0], [-14.547, 0.0, 0.0], [0.0, 0.0, 53.76]], "symbols": "O Si Si N N N N Si Si O O Si Si N N N N Si Si O O Si Si N N N N Si Si O O Si Si N N N N Si Si O O Si Si N N N N Si Si O O Si Si N N N N Si Si O O Si Si N N N N Si Si O O Si Si N N N N Si Si O O Si Si N N N N Si Si O O Si Si N N N N Si Si O O Si Si N N N N Si Si O O Si Si N N N N Si Si O O Si Si N N N N Si Si O O Si Si N N N N Si Si O O Si Si N N N N Si Si O S S Ta Ta S S Ta Ta Ta Ta Ta Ta Ta Ta S S Ta Ta S S S S Ta Ta S S Ta Ta Ta Ta Ta Ta Ta Ta S S Ta Ta S S S S Ta Ta S S Ta Ta Ta Ta Ta Ta Ta Ta S S Ta Ta S S S S Ta Ta S S Ta Ta Ta Ta Ta Ta Ta Ta S S Ta Ta S S", "substrate_atoms": 150, "positions_from_the_learned_potential_A": [[-9.36, 1.61, 7.27], [-4.79, 1.88, 8.74], [-7.3, 3.49, 9.3], [-6.48, 2.06, 9.31], [-8.94, 3.45, 9.34], [-8.95, 0.74, 9.93], [-6.49, 4.84, 9.83], [-7.29, 0.85, 10.23], [-4.82, 4.72, 10.24], [-9.47, 4.32, 11.81], [-6.99, 1.15, 11.81], [-4.85, 4.66, 13.37], [-7.27, 0.83, 13.37], [-6.52, 4.81, 13.74], [-8.95, 0.68, 13.74], [-8.95, 3.43, 14.31], [-6.52, 2.06, 14.31], [-7.27, 3.57, 14.68], [-4.85, 1.91, 14.68], [-9.44, 1.57, 16.24], [-7.02, 3.92, 16.24], [-4.85, 1.91, 17.81], [-7.27, 3.57, 17.81], [-6.52, 2.06, 18.17], [-8.95, 3.43, 18.17], [-8.95, 0.68, 18.75], [-6.52, 4.81, 18.75], [-7.27, 0.83, 19.11], [-4.85, 4.66, 19.11], [-9.44, 4.32, 20.68], [-7.02, 1.17, 20.68], [-4.85, 4.66, 22.25], [-7.27, 0.83, 22.25], [-6.52, 4.81, 22.61], [-8.95, 0.68, 22.61], [-8.95, 3.43, 23.19], [-6.52, 2.06, 23.19], [-7.27, 3.57, 23.55], [-4.85, 1.91, 23.55], [-9.47, 1.57, 25.13], [-7.04, 3.98, 25.09], [-4.83, 1.95, 26.67], [-7.25, 3.57, 26.64], [-6.51, 2.05, 26.88], [-8.91, 3.4, 27.05], [-8.94, 0.65, 27.64], [-6.53, 4.83, 27.56], [-7.24, 0.9, 27.99], [-4.89, 4.75, 27.94], [-6.96, 1.37, 29.43], [-4.51, 1.61, 7.27], [-14.49, 1.88, 8.74], [-2.45, 3.49, 9.3], [-1.63, 2.06, 9.31], [-4.09, 3.45, 9.34], [-4.1, 0.74, 9.93], [-1.65, 4.84, 9.83], [-2.44, 0.85, 10.23], [-14.52, 4.72, 10.24], [-4.63, 4.32, 11.81], [-2.14, 1.15, 11.81], [-0.0, 4.66, 13.37], [-2.43, 0.83, 13.37], [-1.68, 4.81, 13.74], [-4.1, 0.68, 13.74], [-4.1, 3.43, 14.31], [-1.68, 2.06, 14.31], [-2.43, 3.57, 14.68], [-0.0, 1.91, 14.68], [-4.59, 1.57, 16.24], [-2.17, 3.92, 16.24], [-0.0, 1.91, 17.81], [-2.43, 3.57, 17.81], [-1.68, 2.06, 18.17], [-4.1, 3.43, 18.17], [-4.1, 0.68, 18.75], [-1.68, 4.81, 18.75], [-2.43, 0.83, 19.11], [-0.0, 4.66, 19.11], [-4.59, 4.32, 20.68], [-2.17, 1.17, 20.68], [-0.0, 4.66, 22.25], [-2.43, 0.83, 22.25], [-1.68, 4.81, 22.61], [-4.1, 0.68, 22.61], [-4.1, 3.43, 23.19], [-1.68, 2.06, 23.19], [-2.43, 3.57, 23.55], [-0.0, 1.91, 23.55], [-4.5, 1.66, 25.11], [-2.23, 3.82, 25.14], [-14.5, 1.95, 26.72], [-2.37, 3.53, 26.73], [-1.62, 2.05, 27.18], [-4.06, 3.44, 27.2], [-4.04, 0.68, 27.53], [-1.51, 4.8, 27.47], [-2.38, 0.72, 27.98], [-14.42, 4.72, 27.97], [-2.28, 0.39, 29.54], [-14.21, 1.61, 7.27], [-9.64, 1.88, 8.74], [-12.15, 3.49, 9.3], [-11.33, 2.06, 9.31], [-13.79, 3.45, 9.34], [-13.8, 0.74, 9.93], [-11.34, 4.84, 9.83], [-12.14, 0.85, 10.23], [-9.67, 4.72, 10.24], [-14.32, 4.32, 11.81], [-11.84, 1.15, 11.81], [-9.7, 4.66, 13.37], [-12.12, 0.83, 13.37], [-11.37, 4.81, 13.74], [-13.8, 0.68, 13.74], [-13.8, 3.43, 14.31], [-11.37, 2.06, 14.31], [-12.12, 3.57, 14.68], [-9.7, 1.91, 14.68], [-14.29, 1.57, 16.24], [-11.87, 3.92, 16.24], [-9.7, 1.91, 17.81], [-12.12, 3.57, 17.81], [-11.37, 2.06, 18.17], [-13.8, 3.43, 18.17], [-13.8, 0.68, 18.75], [-11.37, 4.81, 18.75], [-12.12, 0.83, 19.11], [-9.7, 4.66, 19.11], [-14.29, 4.32, 20.68], [-11.87, 1.17, 20.68], [-9.7, 4.66, 22.25], [-12.12, 0.83, 22.25], [-11.37, 4.81, 22.61], [-13.8, 0.68, 22.61], [-13.8, 3.43, 23.19], [-11.37, 2.06, 23.19], [-12.12, 3.57, 23.55], [-9.7, 1.91, 23.55], [-14.32, 1.6, 25.14], [-11.84, 3.9, 25.11], [-9.69, 1.89, 26.7], [-12.08, 3.6, 26.68], [-11.33, 2.12, 27.12], [-13.74, 3.46, 27.03], [-13.71, 0.78, 27.69], [-11.34, 4.9, 27.54], [-12.04, 0.89, 28.14], [-9.7, 4.64, 27.9], [-11.54, 1.25, 29.69], [-12.44, 2.32, 46.49], [-2.84, 5.07, 46.49], [-11.99, 0.33, 45.15], [-3.29, 3.08, 45.15], [-14.27, 5.16, 45.16], [-1.02, 2.41, 45.16], [-13.33, 3.07, 44.22], [-1.95, 0.33, 44.21], [-11.32, 1.67, 42.72], [-3.96, 4.41, 42.72], [-13.83, 0.23, 42.76], [-1.46, 2.97, 42.76], [-1.96, 0.36, 41.28], [-13.32, 3.09, 41.3], [-1.0, 2.43, 40.4], [-14.3, 5.14, 40.41], [-3.28, 3.12, 40.25], [-12.03, 0.35, 40.26], [-2.72, 5.16, 39.06], [-12.58, 2.4, 39.07], [-12.57, 5.14, 37.61], [-2.71, 2.41, 37.62], [-12.03, 3.08, 36.42], [-3.28, 0.36, 36.43], [-14.3, 2.4, 36.27], [-1.0, 5.18, 36.27], [-13.32, 0.34, 35.38], [-1.96, 3.1, 35.39], [-11.31, 4.4, 33.89], [-3.98, 1.69, 33.97], [-13.79, 2.9, 33.89], [-1.47, 0.29, 33.99], [-1.95, 3.03, 32.56], [-13.28, 0.2, 32.38], [-0.99, 5.06, 31.79], [-14.3, 2.21, 31.59], [-3.16, 0.5, 31.36], [-12.03, 2.99, 31.3], [-2.84, 2.77, 30.33], [-13.42, 4.53, 29.9], [-5.16, 2.32, 46.49], [-10.11, 5.07, 46.49], [-4.72, 0.33, 45.15], [-10.56, 3.08, 45.15], [-6.99, 5.16, 45.16], [-8.29, 2.41, 45.16], [-6.06, 3.07, 44.22], [-9.22, 0.33, 44.21], [-4.04, 1.67, 42.72], [-11.24, 4.41, 42.72], [-6.56, 0.23, 42.76], [-8.73, 2.97, 42.76], [-9.23, 0.36, 41.28], [-6.05, 3.09, 41.3], [-8.28, 2.43, 40.4], [-7.03, 5.14, 40.41], [-10.56, 3.12, 40.25], [-4.76, 0.35, 40.26], [-9.99, 5.16, 39.06], [-5.3, 2.4, 39.07], [-5.3, 5.14, 37.61], [-9.99, 2.41, 37.62], [-4.75, 3.08, 36.42], [-10.55, 0.36, 36.43], [-7.03, 2.4, 36.27], [-8.28, 5.18, 36.27], [-6.05, 0.34, 35.38], [-9.23, 3.1, 35.39], [-4.03, 4.45, 33.94], [-11.22, 1.66, 33.89], [-6.57, 3.05, 33.96], [-8.76, 0.27, 33.95], [-9.24, 3.16, 32.37], [-6.03, 0.42, 32.46], [-8.26, 5.32, 31.64], [-7.03, 2.51, 31.6], [-10.6, 0.36, 31.35], [-4.76, 3.12, 31.62], [-10.04, 3.82, 29.98], [-5.09, 5.03, 30.19]], "relaxed_positions_A": [[-9.36, 1.61, 7.27], [-4.79, 1.88, 8.74], [-7.3, 3.49, 9.3], [-6.48, 2.06, 9.31], [-8.94, 3.45, 9.34], [-8.95, 0.74, 9.93], [-6.49, 4.84, 9.83], [-7.29, 0.85, 10.23], [-4.82, 4.72, 10.24], [-9.47, 4.32, 11.81], [-6.99, 1.15, 11.81], [-4.85, 4.66, 13.37], [-7.27, 0.83, 13.37], [-6.52, 4.81, 13.74], [-8.95, 0.68, 13.74], [-8.95, 3.43, 14.31], [-6.52, 2.06, 14.31], [-7.27, 3.57, 14.68], [-4.85, 1.91, 14.68], [-9.44, 1.57, 16.24], [-7.02, 3.92, 16.24], [-4.85, 1.91, 17.81], [-7.27, 3.57, 17.81], [-6.52, 2.06, 18.17], [-8.95, 3.43, 18.17], [-8.95, 0.68, 18.75], [-6.52, 4.81, 18.75], [-7.27, 0.83, 19.11], [-4.85, 4.66, 19.11], [-9.44, 4.32, 20.68], [-7.02, 1.17, 20.68], [-4.85, 4.66, 22.25], [-7.27, 0.83, 22.25], [-6.52, 4.81, 22.61], [-8.95, 0.68, 22.61], [-8.95, 3.43, 23.19], [-6.52, 2.06, 23.19], [-7.27, 3.57, 23.55], [-4.85, 1.91, 23.55], [-9.46, 1.57, 25.13], [-7.03, 4.0, 25.08], [-4.83, 1.95, 26.66], [-7.24, 3.59, 26.63], [-6.52, 2.05, 26.86], [-8.91, 3.42, 27.04], [-8.93, 0.67, 27.66], [-6.53, 4.83, 27.56], [-7.22, 0.91, 27.99], [-4.89, 4.75, 27.94], [-6.87, 1.41, 29.41], [-4.51, 1.61, 7.27], [-14.49, 1.88, 8.74], [-2.45, 3.49, 9.3], [-1.63, 2.06, 9.31], [-4.09, 3.45, 9.34], [-4.1, 0.74, 9.93], [-1.65, 4.84, 9.83], [-2.44, 0.85, 10.23], [-14.52, 4.72, 10.24], [-4.63, 4.32, 11.81], [-2.14, 1.15, 11.81], [-0.0, 4.66, 13.37], [-2.43, 0.83, 13.37], [-1.68, 4.81, 13.74], [-4.1, 0.68, 13.74], [-4.1, 3.43, 14.31], [-1.68, 2.06, 14.31], [-2.43, 3.57, 14.68], [-0.0, 1.91, 14.68], [-4.59, 1.57, 16.24], [-2.17, 3.92, 16.24], [-0.0, 1.91, 17.81], [-2.43, 3.57, 17.81], [-1.68, 2.06, 18.17], [-4.1, 3.43, 18.17], [-4.1, 0.68, 18.75], [-1.68, 4.81, 18.75], [-2.43, 0.83, 19.11], [-0.0, 4.66, 19.11], [-4.59, 4.32, 20.68], [-2.17, 1.17, 20.68], [-0.0, 4.66, 22.25], [-2.43, 0.83, 22.25], [-1.68, 4.81, 22.61], [-4.1, 0.68, 22.61], [-4.1, 3.43, 23.19], [-1.68, 2.06, 23.19], [-2.43, 3.57, 23.55], [-0.0, 1.91, 23.55], [-4.49, 1.65, 25.11], [-2.22, 3.82, 25.14], [-14.5, 1.95, 26.72], [-2.37, 3.54, 26.73], [-1.62, 2.05, 27.19], [-4.06, 3.44, 27.19], [-4.05, 0.68, 27.52], [-1.49, 4.81, 27.46], [-2.38, 0.71, 27.98], [-14.41, 4.72, 27.98], [-2.36, 0.32, 29.54], [-14.21, 1.61, 7.27], [-9.64, 1.88, 8.74], [-12.15, 3.49, 9.3], [-11.33, 2.06, 9.31], [-13.79, 3.45, 9.34], [-13.8, 0.74, 9.93], [-11.34, 4.84, 9.83], [-12.14, 0.85, 10.23], [-9.67, 4.72, 10.24], [-14.32, 4.32, 11.81], [-11.84, 1.15, 11.81], [-9.7, 4.66, 13.37], [-12.12, 0.83, 13.37], [-11.37, 4.81, 13.74], [-13.8, 0.68, 13.74], [-13.8, 3.43, 14.31], [-11.37, 2.06, 14.31], [-12.12, 3.57, 14.68], [-9.7, 1.91, 14.68], [-14.29, 1.57, 16.24], [-11.87, 3.92, 16.24], [-9.7, 1.91, 17.81], [-12.12, 3.57, 17.81], [-11.37, 2.06, 18.17], [-13.8, 3.43, 18.17], [-13.8, 0.68, 18.75], [-11.37, 4.81, 18.75], [-12.12, 0.83, 19.11], [-9.7, 4.66, 19.11], [-14.29, 4.32, 20.68], [-11.87, 1.17, 20.68], [-9.7, 4.66, 22.25], [-12.12, 0.83, 22.25], [-11.37, 4.81, 22.61], [-13.8, 0.68, 22.61], [-13.8, 3.43, 23.19], [-11.37, 2.06, 23.19], [-12.12, 3.57, 23.55], [-9.7, 1.91, 23.55], [-14.31, 1.59, 25.14], [-11.82, 3.91, 25.11], [-9.68, 1.9, 26.71], [-12.07, 3.61, 26.68], [-11.32, 2.13, 27.13], [-13.73, 3.46, 27.03], [-13.71, 0.78, 27.7], [-11.33, 4.91, 27.55], [-12.03, 0.91, 28.14], [-9.69, 4.65, 27.91], [-11.57, 1.26, 29.71], [-12.47, 2.31, 46.51], [-2.87, 5.06, 46.51], [-12.02, 0.33, 45.17], [-3.32, 3.08, 45.17], [-14.3, 5.16, 45.18], [-1.05, 2.41, 45.18], [-13.36, 3.07, 44.24], [-1.98, 0.33, 44.23], [-11.35, 1.66, 42.74], [-3.99, 4.41, 42.74], [-13.86, 0.23, 42.79], [-1.49, 2.96, 42.78], [-1.99, 0.35, 41.31], [-13.35, 3.08, 41.32], [-1.03, 2.43, 40.43], [-14.33, 5.14, 40.44], [-3.31, 3.11, 40.28], [-12.06, 0.34, 40.29], [-2.75, 5.15, 39.08], [-12.61, 2.4, 39.09], [-12.6, 5.14, 37.64], [-2.74, 2.4, 37.64], [-12.06, 3.08, 36.44], [-3.31, 0.36, 36.45], [-14.33, 2.4, 36.29], [-1.03, 5.17, 36.3], [-13.35, 0.34, 35.41], [-1.99, 3.1, 35.42], [-11.35, 4.41, 33.91], [-4.0, 1.71, 33.98], [-13.82, 2.9, 33.9], [-1.5, 0.27, 34.02], [-1.98, 3.04, 32.58], [-13.33, 0.24, 32.43], [-1.01, 5.09, 31.81], [-14.33, 2.22, 31.58], [-3.16, 0.5, 31.37], [-12.05, 2.95, 31.32], [-2.83, 2.72, 30.32], [-13.4, 4.52, 29.92], [-5.19, 2.31, 46.51], [-10.14, 5.06, 46.51], [-4.75, 0.33, 45.17], [-10.59, 3.08, 45.17], [-7.02, 5.16, 45.18], [-8.32, 2.41, 45.18], [-6.09, 3.07, 44.24], [-9.25, 0.33, 44.23], [-4.07, 1.66, 42.74], [-11.27, 4.41, 42.74], [-6.59, 0.23, 42.79], [-8.76, 2.96, 42.78], [-9.26, 0.35, 41.31], [-6.08, 3.08, 41.32], [-8.31, 2.43, 40.43], [-7.06, 5.14, 40.44], [-10.59, 3.11, 40.28], [-4.79, 0.34, 40.29], [-10.02, 5.15, 39.08], [-5.33, 2.4, 39.09], [-5.33, 5.14, 37.64], [-10.02, 2.4, 37.64], [-4.78, 3.08, 36.44], [-10.58, 0.36, 36.45], [-7.06, 2.4, 36.29], [-8.31, 5.17, 36.3], [-6.08, 0.34, 35.41], [-9.26, 3.1, 35.42], [-4.07, 4.47, 33.96], [-11.25, 1.68, 33.91], [-6.58, 3.0, 33.97], [-8.78, 0.24, 33.96], [-9.26, 3.17, 32.42], [-6.06, 0.4, 32.49], [-8.26, 5.28, 31.66], [-7.07, 2.47, 31.63], [-10.62, 0.34, 31.37], [-4.78, 3.09, 31.61], [-10.06, 3.81, 29.99], [-5.1, 5.0, 30.21]], "largest_force_eV_per_A": 0.058}, "notes_on_the_results": {"warnings": ["Alone, the slab of Si₂N₂O has states deep in its gap, as a face that isn't fully reconstructed does. Its bare levels, the dipole and the work may therefore be far from a real surface's, and so may the line-up where the crystals hardly bond.", "The joined cell has rearranged, moving an atom of S in Ta₃S₂ by 1.4 Å, and another search could end elsewhere.", "Alone, the slab of Si₂N₂O has rearranged, moving an atom of O by 1.6 Å. Its bare levels are that slab's, and the work is measured against it.", "The method joins the film to the table's slab again only where under 0.5 J/m² of work is left, so this joined cell is the search's own, and may not be the lowest. A lower one would have a higher work, and could have another line-up and dipole.", "The comparison with measurements had each search's own bare slabs and joined cell, so it doesn't test a work that is found this way."]}, "run_times": ["structure search with the learned potential PET-MAD and D3 (230 atoms): 868 s on 16 vCPUs (AMD EPYC).", "r²SCAN+rVV10 potentials and edges of a bulk crystal in our DFT code (10 atoms): 12 s on 16 vCPUs (AMD EPYC).", "HSE06 band edges of a bulk crystal in our DFT code (10 atoms): 7 s on 16 vCPUs (AMD EPYC).", "r²SCAN+rVV10 relaxation of a slab in our DFT code, 3 runs (80 to 230 atoms): 128 to 849 s each on 16 vCPUs (AMD EPYC, Intel Xeon).", "r²SCAN+rVV10 single point of a slab in our DFT code, 3 runs (80 to 230 atoms): 43 to 360 s each on 16 vCPUs (AMD EPYC).", "r²SCAN+rVV10 single point of the table's slab in our DFT code (150 atoms): 127 s on 16 vCPUs (Intel Xeon).", "HSE06 band edges of Si₂N₂O, at listed points and over the zone, in our DFT code (10 atoms): 11 s on 16 vCPUs (AMD EPYC)."]}